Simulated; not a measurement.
{"series": "Wet etching by F⁻ with NH₄⁺, with 3 further water molecules: SiF₃ bound to a bridging C", "what_changes": "the group that leaves", "about": "These values are gathered from the members' own records, and the series may have further members that aren't given here. A pair of members is compared in the methods that have both. The methods disagree on it if two put it in opposite orders, each by more than any stated margin, and it's otherwise too close to tell if one is within that margin. Signs are counted likewise. A percentage is null where the mean size is within the margin. Agreement between methods doesn't show that they're right.", "quantities": [{"quantity": "the free-energy barrier at 25 °C, in kJ/mol, as the largest rise from the separate reactants, their complex or an intermediate", "methods_and_checks": ["Each cluster is a free molecule, whose name gives the bond that breaks after a dash, or as atoms 1 and 2 of its SMILES, and one step's rate isn't a film's etch rate. The functionals' values are def2-TZVPD single points by PySCF 2.15.1, in SMD water unless another continuum is named, on B3LYP-D4's structures, which a learned potential proposed, and with B3LYP-D4's vibrations. Any CCSD(T) is Psi4 1.11's DLPNO, with MP2's correction to the basis limit and ωB97M-V's solvation. The separate reactants are the cluster alone, and the etchant with its waters, each at 1 mol/L but for water, which is pure. Every method's barrier is along the path whose top is the lowest found by ωB97M-V, though it may start from a minimum beside that path, and every method's highest free energy is on that same path, which needn't be the lowest by the other methods. These calculations missed their check against measurements. ωB97M-V's barriers are 13 kJ/mol (17%) off on average for molecules in water, and order 49 of 53 clearly different pairs rightly, but its differences are about as far off as the measured ones are large. Against films' etch rates it's 27 kJ/mol (30%) off for Si, Ge and their compounds, and 44 (54%) too low for metals' oxides. It orders only 24 of 35 clear pairs of films rightly, and wrongly makes nitride faster than silica in dilute HF, and Ge slower than Si in H₂O₂.", "The etchant's parts start together, and the cost of bringing them together from a dilute bath is left out."], "members": [{"member": "SiF₃–CH₃", "note": "Associative. Its zero leaves out the coming together of F⁻ and NH₄⁺ from a dilute bath, whose free energy is −6 kJ/mol by ωB97M-V at 1 mol/L, from three waters round each.", "ωB97M-V": 133.1, "PBE0-D3(BJ)": 135.0, "r²SCAN-D4": 118.6, "LC-ωPBE-D3(BJ)": 139.3, "CCSD(T)": 146.8, "ωB97M-V in C-PCM": 128.7}, {"member": "SiF₃–CH₂SiH₃", "note": "Associative. Its zero leaves out the coming together of F⁻ and NH₄⁺ from a dilute bath, whose free energy is −6 kJ/mol by ωB97M-V at 1 mol/L, from three waters round each.", "ωB97M-V": 124.2, "PBE0-D3(BJ)": 124.6, "r²SCAN-D4": 109.5, "LC-ωPBE-D3(BJ)": 130.6, "ωB97M-V in C-PCM": 122.1}], "agreement": {"margin": 4.0, "all methods": {"on_each_member's_sign": {"agree": 2, "disagree": 0}, "on_each_pair's_order": {"agree": 1, "disagree": 0}}, "PBE0-D3(BJ) against ωB97M-V": {"on_each_member's_sign": {"agree": 2, "disagree": 0}, "on_each_pair's_order": {"agree": 1, "disagree": 0}, "mean_difference": 1.15, "mean_absolute_difference_as_percent_of_the_mean_size": 0.9, "mean_absolute_difference_in_changes_between_members_as_percent_of_their_mean_size": 16.9}, "r²SCAN-D4 against ωB97M-V": {"on_each_member's_sign": {"agree": 2, "disagree": 0}, "on_each_pair's_order": {"agree": 1, "disagree": 0}, "mean_difference": -14.6, "mean_absolute_difference_as_percent_of_the_mean_size": 11.3, "mean_absolute_difference_in_changes_between_members_as_percent_of_their_mean_size": 2.2}, "LC-ωPBE-D3(BJ) against ωB97M-V": {"on_each_member's_sign": {"agree": 2, "disagree": 0}, "on_each_pair's_order": {"agree": 1, "disagree": 0}, "mean_difference": 6.3, "mean_absolute_difference_as_percent_of_the_mean_size": 4.9, "mean_absolute_difference_in_changes_between_members_as_percent_of_their_mean_size": 2.2}, "ωB97M-V in C-PCM against ωB97M-V": {"on_each_member's_sign": {"agree": 2, "disagree": 0}, "on_each_pair's_order": {"agree": 1, "disagree": 0}, "mean_difference": -3.25, "mean_absolute_difference_as_percent_of_the_mean_size": 2.5, "mean_absolute_difference_in_changes_between_members_as_percent_of_their_mean_size": 25.8}}}, {"quantity": "the path's highest free energy above the separate reactants at 25 °C, in kJ/mol", "methods_and_checks": ["Each cluster is a free molecule, whose name gives the bond that breaks after a dash, or as atoms 1 and 2 of its SMILES, and one step's rate isn't a film's etch rate. The functionals' values are def2-TZVPD single points by PySCF 2.15.1, in SMD water unless another continuum is named, on B3LYP-D4's structures, which a learned potential proposed, and with B3LYP-D4's vibrations. Any CCSD(T) is Psi4 1.11's DLPNO, with MP2's correction to the basis limit and ωB97M-V's solvation. The separate reactants are the cluster alone, and the etchant with its waters, each at 1 mol/L but for water, which is pure. Every method's barrier is along the path whose top is the lowest found by ωB97M-V, though it may start from a minimum beside that path, and every method's highest free energy is on that same path, which needn't be the lowest by the other methods. These calculations missed their check against measurements. ωB97M-V's barriers are 13 kJ/mol (17%) off on average for molecules in water, and order 49 of 53 clearly different pairs rightly, but its differences are about as far off as the measured ones are large. Against films' etch rates it's 27 kJ/mol (30%) off for Si, Ge and their compounds, and 44 (54%) too low for metals' oxides. It orders only 24 of 35 clear pairs of films rightly, and wrongly makes nitride faster than silica in dilute HF, and Ge slower than Si in H₂O₂.", "The etchant's parts start together, and the cost of bringing them together from a dilute bath is left out."], "members": [{"member": "SiF₃–CH₃", "ωB97M-V": 133.1, "PBE0-D3(BJ)": 135.0, "r²SCAN-D4": 118.6, "LC-ωPBE-D3(BJ)": 139.3, "CCSD(T)": 146.8, "ωB97M-V in C-PCM": 128.7}, {"member": "SiF₃–CH₂SiH₃", "ωB97M-V": 124.2, "PBE0-D3(BJ)": 124.6, "r²SCAN-D4": 109.5, "LC-ωPBE-D3(BJ)": 130.6, "ωB97M-V in C-PCM": 120.8}], "agreement": {"margin": 4.0, "all methods": {"on_each_member's_sign": {"agree": 2, "disagree": 0}, "on_each_pair's_order": {"agree": 1, "disagree": 0}}, "PBE0-D3(BJ) against ωB97M-V": {"on_each_member's_sign": {"agree": 2, "disagree": 0}, "on_each_pair's_order": {"agree": 1, "disagree": 0}, "mean_difference": 1.15, "mean_absolute_difference_as_percent_of_the_mean_size": 0.9, "mean_absolute_difference_in_changes_between_members_as_percent_of_their_mean_size": 16.9}, "r²SCAN-D4 against ωB97M-V": {"on_each_member's_sign": {"agree": 2, "disagree": 0}, "on_each_pair's_order": {"agree": 1, "disagree": 0}, "mean_difference": -14.6, "mean_absolute_difference_as_percent_of_the_mean_size": 11.3, "mean_absolute_difference_in_changes_between_members_as_percent_of_their_mean_size": 2.2}, "LC-ωPBE-D3(BJ) against ωB97M-V": {"on_each_member's_sign": {"agree": 2, "disagree": 0}, "on_each_pair's_order": {"agree": 1, "disagree": 0}, "mean_difference": 6.3, "mean_absolute_difference_as_percent_of_the_mean_size": 4.9, "mean_absolute_difference_in_changes_between_members_as_percent_of_their_mean_size": 2.2}, "ωB97M-V in C-PCM against ωB97M-V": {"on_each_member's_sign": {"agree": 2, "disagree": 0}, "on_each_pair's_order": {"agree": 1, "disagree": 0}, "mean_difference": -3.9, "mean_absolute_difference_as_percent_of_the_mean_size": 3.0, "mean_absolute_difference_in_changes_between_members_as_percent_of_their_mean_size": 11.2}}}]}